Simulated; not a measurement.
{"subject": "a clean grain boundary", "material": "MoP (WC type)", "boundary": "(0001) twin boundary", "method": "Plane-wave PAW DFT in our DFT code, at 0 K, without vibrations or spin–orbit coupling. The cell is a periodic bicrystal of 16 atoms, with two equivalent boundaries about 13 Å apart. r²SCAN relaxed its atoms (to 0.01 eV/Å, from a shaken start in place of the program's test for saddles) and its third vector, with the other two held at r²SCAN's bulk lattice. The boundary's energy is the bicrystal's excess over the perfect crystal, on the same k-points in the plane. The work of separation is the energy to part one boundary into two faces in 4 times its repeat, so it has no plastic work and no larger reconstruction. The faces are as the cut leaves them, and may keep part of the boundary. They may also be rough, or rebuild within that repeat as they relax. r²SCAN relaxed the faces on a coarser mesh, and their energy is on one as fine as the bicrystal's. Wherever its k-points in the plane aren't the bicrystal's, the work counts from a further single point of the bicrystal on them. The values in PBEsol and RPBE are single points on r²SCAN's structures, scaled evenly to each method's own bulk volume. The bicrystal's mesh has 338 k-points, a Gaussian smearing of 0.15 eV is extrapolated to none, and the smooth cutoff's middle is 450 eV in r²SCAN, 450 eV in PBEsol and 450 eV in RPBE. The search for lower electronic states was on for these energies.", "search": "Potentials only proposed the structures. 1,278 trials, many with annealing, varied the grains' slide and the boundary's number of atoms, in repeats of up to 7 coincidence cells, at the crystal's own composition. Most ran on the learned potential NEP89, and the learned potential PET-MAD ranked the best. The first two searches, which were independent, ended on the same energy. No other form came close on the potential, and r²SCAN relaxed this one. The cut is the weaker in r²SCAN of the two weakest that the potential found in 231 trials, in the boundary's own repeat and a larger one. It tried flat and wavy cuts, and others from annealing which side each atom goes to, on a fitted count of broken bonds.", "lab_check": "Our energies of conducting compounds' boundaries have no lab check, as we found no usable measurement.", "our_tests": "These are of samples from all our crystals. Of 62 boundaries searched again, about three times as long and from other seeds, 4 fell by 3 to 5% in energy and no other by over 1%. In 30, grains 1.7 times as thick changed the energy by 1.3% on average (at most 6.5%), and the excess volume by 0.03 Å (10% of its mean). Relaxing 13 again, with no symmetry and the program's own tolerances and test for saddles, left 12 within 0.5%, while one grain of the other transformed. On six, VASP's r²SCAN was within 3% of our DFT code's in the work of separation, and in the energy within 4%, or 0.003 J/m² for a twin of 0.02.", "doubts": ["Its work of separation is an upper bound, as a larger repeat or a further search may find a weaker cut.", "Some of these results are doubtful; see the notes after them."], "geometry": {"relation": "The upper grain is the lower one turned by 180° about the boundary's normal.", "disorientation_deg": 60, "lower_grain's_directions": {"x": "[11-20]", "y": "[-1100]"}, "r²SCAN_lattice_constants_A": [3.235, 3.235, 3.181], "in_series": ["twins by 180° about the boundary's normal"]}, "boundary_energy_J_m2": {"r²SCAN": 0.168, "PBEsol": 0.164, "RPBE": 0.145}, "work_of_separation_J_m2": {"r²SCAN": 5.04, "PBEsol": 5.48, "RPBE": 4.26}, "agreement": "The methods agree on the sign of the boundary's energy, and span 14% of r²SCAN's value. The methods agree on the sign of the work of separation, and span 24% of r²SCAN's value.", "r²SCAN_plain_faces": {"about": "r²SCAN relaxed the perfect crystal's slab, 14 Å thick or more and in its smallest repeat, at the flat cut on this plane that the potential found weakest. Where the grains' planes differ, it's the mean of their two slabs. They weren't rebuilt, and here lie well above the faces that the boundary's own cut leaves. The work to those faces is the work of that cleaving less the boundary's energy.", "work_of_cleaving_the_perfect_crystal_J_m2": 6.0, "work_of_separation_to_those_faces_J_m2": 5.83}, "r²SCAN_form": {"about": "A bond joins unlike atoms within 3.07 Å, so any between like atoms go uncounted. An atom is disturbed if its nearest shells, of twelve or more atoms, lie, as a root mean square, over a tenth of the shortest bond from their places in either grain. A hole's radius is the distance from its middle to the nearest nucleus. Counts are for one boundary.", "excess_volume_A3_per_A2": 0.0, "repeat_in_coincidence_cells": 1, "repeat's_area_A2": 9.1, "the_boundary's_plane_is": "no mirror or glide plane", "disturbed_atoms_per_nm2": 33.1, "net_bonds_missing_per_nm2": 0.0, "bonds_cut_in_separation_per_nm2": 33.1, "shortest_distances_A": {"bicrystal": {"Mo–Mo": 3.18, "Mo–P": 2.44, "P–P": 3.17}, "bulk": {"Mo–Mo": 3.18, "Mo–P": 2.45, "P–P": 3.18}}, "roomiest_hole's_radius_A": {"bicrystal": 2.03, "bulk": 2.03}}, "r²SCAN_sites": {"about": "The 2 most disturbed of the boundary's unlike sites, and then the bulk's.", "columns": ["element", "height_over_the_boundary_A", "in_each_repeat", "bonds", "shortest_bond_A", "mean_bond_A", "voronoi_volume_A3", "bader_charge_e"], "rows": [["Mo", 0.0, 1, 6, 2.47, 2.47, 14.5, 0.87], ["P", 1.61, 2, 6, 2.44, 2.45, 14.4, -0.84], ["Mo", "bulk", null, 6, 2.45, 2.45, 14.4, 0.81], ["P", "bulk", null, 6, 2.45, 2.45, 14.4, -0.81]]}, "r²SCAN_structure": {"about": "The relaxed bicrystal, in Cartesian Å. One boundary lies at z = 12.73, and the other at about 0.", "cell": [[3.235, 0.0, 0.0], [-1.618, 2.802, 0.0], [0.0, 0.0, 25.453]], "atoms": ["Mo 0.00 0.00 0.00", "P 1.62 0.93 1.61", "Mo 0.00 0.00 3.18", "P 1.62 0.93 4.78", "Mo 0.00 0.00 6.36", "P 1.62 0.93 7.95", "Mo 0.00 0.00 9.55", "P 1.62 0.93 11.12", "Mo 0.00 0.00 12.73", "P 0.00 1.87 14.34", "Mo 0.00 0.00 15.91", "P 0.00 1.87 17.51", "Mo 0.00 0.00 19.09", "P 0.00 1.87 20.67", "Mo 0.00 0.00 22.27", "P 0.00 1.87 23.84"]}, "notes_on_the_results": {"doubts": ["So small an energy is sensitive to the k-points. "]}, "run_times": ["search for the boundary's low forms, on the learned potential NEP89 (in LAMMPS) and the learned potential PET-MAD, 2 runs: 262 to 402 s each on 16 vCPUs (AMD EPYC, Intel Xeon).", "r²SCAN relaxation of the bulk, in our DFT code (2 atoms): 25 s on 16 vCPUs (AMD EPYC).", "r²SCAN relaxation of one form of the boundary, with single points of it and of the perfect crystal, in our DFT code (16 atoms): 45 s on 8 vCPUs (Intel Xeon).", "r²SCAN single points of the bicrystal and the perfect crystal, in our DFT code (16 atoms): 233 s on 8 vCPUs (Intel Xeon).", "search for the weakest cut, on the learned potential PET-MAD, 2 runs (16 to 64 atoms): 22 to 39 s each on 16 vCPUs (AMD EPYC, Intel Xeon).", "r²SCAN relaxation and single point of the cleaved cell, in our DFT code, 2 runs (10 to 16 atoms): 122 to 448 s each on 8 vCPUs (AMD EPYC 9755, Intel Xeon).", "search for the weakest cut, by annealing on broken bonds and then on the learned potential PET-MAD, 2 runs (16 to 64 atoms): 36 to 69 s each on 16 vCPUs (Intel Xeon).", "r²SCAN relaxation and single point of the cleaved cell, in our DFT code, 2 runs (64 atoms): 36 to 39 s each on one H100.", "r²SCAN single point of the bicrystal, on the k-points of its wider cleaved cell, in our DFT code (16 atoms): 36 s on 8 vCPUs (AMD EPYC).", "PBEsol relaxation of the bulk, in our DFT code (2 atoms): 21 s on 16 vCPUs (AMD EPYC).", "PBEsol single points of the bicrystal and the perfect crystal, in our DFT code (16 atoms): 36 s on 8 vCPUs (AMD EPYC).", "PBEsol single point of the cleaved cell, in our DFT code (64 atoms): 19 s on one H100.", "PBEsol single point of the bicrystal, on the k-points of its wider cleaved cell, in our DFT code (16 atoms): 79 s on 8 vCPUs (AMD EPYC).", "RPBE relaxation of the bulk, in our DFT code (2 atoms): 25 s on 16 vCPUs (AMD EPYC).", "RPBE single points of the bicrystal and the perfect crystal, in our DFT code (16 atoms): 46 s on 8 vCPUs (AMD EPYC 9755).", "RPBE single point of the cleaved cell, in our DFT code (64 atoms): 22 s on one H100.", "RPBE single point of the bicrystal, on the k-points of its wider cleaved cell, in our DFT code (16 atoms): 79 s on 8 vCPUs (AMD EPYC).", "search for the perfect crystal's weakest flat cut, on the learned potential PET-MAD (10 atoms): 21 s on 8 vCPUs (AMD EPYC)."]}